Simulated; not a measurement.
{"material": "R-3c Ba₃W₂O₉(11-20) on Cmcm InI(010)", "family": "junctions of semiconductors and insulators", "design": {"substrate": "InI", "film": "Ba3W2O9", "fit": 1}, "method": "One abrupt interface between two stoichiometric slabs in vacuum, at 0 K, with the film strained to the substrate. Indices are on the axes of each space group's standard setting. Each crystal was relaxed beforehand in r²SCAN+rVV10 in VASP. The learned potential PET-MAD ranked its faces and endings, and with D3 chose the arrangement, and but for magnetic metals and some other magnets set the film's thinning and inner displacements and each slab's far face, which DFT holds as they are. r²SCAN+rVV10 in our DFT code (PAW, 480 eV, dipole correction) relaxed up to 6 Å on each side of the interface, and the same atoms of each slab alone, for up to three pairs of endings. The values are those of the pair with the highest work of separation less the cost of its two cuts, which is the potential's less what the bare slabs gain in DFT. Band edges are those of the unstrained bulk crystals in HSE06, plus any spin–orbit shift from r²SCAN in VASP, lined up by the atoms' potentials in each slab's middle, and followed to the interface along any field there.", "check_against_measurements": {"summary": "The valence offsets were compared with published measurements on 103 pairs, whatever face was measured, and the conduction offsets on 40, many of them derived from measured gaps. They were 0.91 and 0.93 eV off (root mean square). Half of the valence offsets were within 0.38 eV, but 19 missed by over 1 eV, and the worst by 3.9 eV. Sorted afterwards, those with a face that is said to be made neutral by a partly filled plane, or with a warning of a field, did no better than predicting no change, and those with a gap of over 6 eV were about 1.2 eV off. The work and the dipole are unchecked. About a fifth of the library was added after this comparison: most of its magnets, ordered alloys and semimetals, every crystal of over 24 atoms, and those with Pr, Nd or a noble gas.", "properties": {"valence offset": {"bar": "missed, with a mean error in a change of 0.92 eV, against a bar of 0.35 and 1.76 for predicting no change", "least_change_taken_as_resolved": "0.95 eV"}, "conduction offset": {"bar": "missed, with a mean error in a change of 0.70 eV, against a bar of 0.35 and 1.42 for predicting no change", "least_change_taken_as_resolved": "0.95 eV"}}}, "known_limit": "Our DFT code often warns that a k-mesh, which is shifted off Γ, lacks the crystal's symmetry. For 107 bulk crystals with that warning, the HSE06 gaps were within 0.1 eV of VASP's. Its effect on the slabs is untested.", "warnings": ["Only those faces of Ba₃W₂O₉ that have small cells were tried, so it may have one of lower energy.", "Nothing tests how far the two crystals would react in time, or whether this interface could be grown. Other faces, endings or oxygen contents can give very different values."], "caution": "Some of these results are doubtful; see the notes after them.", "substrate": {"formula": "InI", "space_group": "Cmcm", "lattice_lengths_A": [4.852, 12.628, 4.711], "face": "(010)", "cells_in_the_ending": 1, "outer_planes_before_relaxing": "In, I at 0.6 Å", "on_the_relaxed_bare_face": "each element's outermost atom lies at a depth of 0.0 Å for In and 0.6 Å for I", "hse06_gap_eV": 1.42, "r2scan_rvv10_gap_without_spin_orbit_coupling_eV": 1.26, "spin_orbit_coupling_included": true, "bare_ionisation_energy_eV": 4.67, "bare_electron_affinity_eV": 3.25}, "film": {"formula": "Ba3W2O9", "space_group": "R-3c", "lattice_lengths_A": [10.1, 10.1, 13.839], "face": "(11-20)", "cells_in_the_ending": 1, "outer_planes_before_relaxing": "Ba₃O₃, O₆ at 0.9 Å, W₄ at 1.7 Å, O₆ at 2.5 Å", "on_the_relaxed_bare_face": "each element's outermost atom lies at a depth of 0.0 Å for O, 0.1 Å for Ba and 1.5 Å for W", "note": "The lattice lengths are the unstrained crystal's, and the bare levels the strained film's.", "hse06_gap_eV": 4.92, "r2scan_rvv10_gap_without_spin_orbit_coupling_eV": 3.89, "spin_orbit_coupling_included": true, "bare_ionisation_energy_eV": 5.34, "bare_electron_affinity_eV": 0.41}, "fit": "2 cells of Ba₃W₂O₉(11-20) on 7 of InI(010), with [1-102] along [201], in 160.0 Å² and 336 atoms; the film is strained by +0.7% and −1.6% in the plane and +0.5% along its normal", "values": {"valence_offset_eV": -2.3, "conduction_offset_eV": 1.2, "work_of_separation_J_per_m2": 0.46, "shortest_distance_across_A": 2.38, "interface_dipole_eV": -1.64, "alignment": "straddling (type I), with the lower conduction edge in InI and the higher valence edge in InI"}, "standard_errors": {}, "definitions": {"valence_offset_eV": "The film's valence edge less the substrate's.", "conduction_offset_eV": "The film's conduction edge less the substrate's.", "work_of_separation_J_per_m2": "The energy to part the interface into two relaxed slabs, with the film still strained.", "shortest_distance_across_A": "The shortest distance between an atom of the substrate and one of the film.", "interface_dipole_eV": "How far joining raises the film's levels against the substrate's, from where a common vacuum level puts them."}, "search": ["the learned potential PET-MAD, with D3's dispersion, relaxed 32 placings, and has a work of separation of 0.46 J/m² for this one", "InI ends, before relaxing and in one cell of its face, in In, I at 0.6 Å", "Ba₃W₂O₉ ends, before relaxing and in one cell of its face, in Ba₃O₃, O₆ at 0.9 Å, W₄ at 1.7 Å, O₆ at 2.5 Å"], "other_endings": [], "bonding": "shortest distance across 2.38 Å (O–In, the film's atom first); contacts within 1.17 times their covalent radii and 0.7 Å of both atoms' shortest: O–In 0.6 per nm² at 2.38 Å, Ba–In 2.5 per nm² at 3.48–3.84 Å, Ba–I 3.7 per nm² at 3.55–3.85 Å", "structure": {"cell_A": [[4.711, 9.704, 0.0], [-14.133, 4.852, 0.0], [0.0, 0.0, 57.6]], "symbols": "In I I In In I I In In I I In In I I In In I I In In I I In In I I In In I I In In I I In In I I In In I I In In I I In In I I In In I I In In I I In In I I In In I I In In I I In In I I In In I I In In I I In In I I In In I I In In I I In In I I In In I I In In I I In In I I In Ba Ba Ba O O O O O O O O O W W W W O O O O O O O O O Ba Ba Ba Ba Ba Ba O O O O O O O O O W W W W O O O O O O O O O Ba Ba Ba Ba Ba Ba O O O O O O O O O W W W W O O O O O O O O O Ba Ba Ba Ba Ba Ba O O O O O O O O O W W W W O O O O O O O O O Ba Ba Ba Ba Ba Ba O O O O O O O O O W W W W O O O O O O O O O Ba Ba Ba Ba Ba Ba O O O O O O O O O W W W W O O O O O O O O O Ba Ba Ba Ba Ba Ba O O O O O O O O O W W W W O O O O O O O O O Ba Ba Ba Ba Ba Ba O O O O O O O O O W W W W O O O O O O O O O Ba Ba Ba", "substrate_atoms": 112, "positions_from_the_learned_potential_A": [[-8.24, 9.7, 6.87], [-5.88, 7.28, 7.44], [-8.24, 4.85, 10.08], [-5.9, 7.27, 10.66], [-8.24, 7.28, 13.17], [-5.89, 9.7, 13.76], [-8.24, 7.28, 16.38], [-5.89, 4.85, 16.97], [-8.24, 9.7, 19.49], [-5.89, 7.28, 20.07], [-8.24, 4.85, 22.69], [-5.89, 7.28, 23.28], [-8.3, 7.18, 25.74], [-5.92, 9.72, 26.34], [-8.38, 7.45, 29.0], [-6.16, 5.39, 29.93], [-12.95, 4.85, 6.87], [-5.88, 12.13, 7.44], [-8.24, 9.7, 10.08], [-5.9, 12.12, 10.66], [-8.24, 12.13, 13.17], [-10.6, 4.85, 13.76], [-8.24, 12.13, 16.38], [-5.89, 9.7, 16.97], [-12.96, 4.85, 19.49], [-5.89, 12.13, 20.07], [-8.24, 9.7, 22.69], [-5.89, 12.13, 23.28], [-8.31, 12.1, 25.99], [-10.51, 4.79, 26.34], [-8.26, 12.25, 29.17], [-6.02, 9.76, 29.38], [-3.52, 9.7, 6.87], [-1.17, 7.28, 7.44], [-3.53, 4.85, 10.08], [-1.18, 7.27, 10.66], [-3.53, 7.28, 13.17], [-1.18, 9.7, 13.76], [-3.53, 7.28, 16.38], [-1.18, 4.85, 16.97], [-3.53, 9.7, 19.49], [-1.18, 7.28, 20.07], [-3.53, 4.85, 22.69], [-1.18, 7.28, 23.28], [-3.51, 7.3, 26.03], [-1.13, 9.67, 26.42], [-3.53, 7.28, 29.17], [-1.11, 4.53, 29.16], [-8.24, 4.85, 6.87], [-5.88, 2.43, 7.44], [-3.53, 9.7, 10.08], [-5.9, 2.42, 10.66], [-3.53, 12.13, 13.17], [-5.89, 4.85, 13.76], [-3.53, 12.13, 16.38], [-1.18, 9.7, 16.97], [-8.24, 4.85, 19.49], [-5.89, 2.43, 20.07], [-3.53, 9.7, 22.69], [-5.89, 2.43, 23.28], [-3.43, 12.11, 25.79], [-5.97, 4.87, 26.35], [-3.31, 11.84, 29.05], [-0.6, 9.62, 30.95], [1.19, 4.85, 6.87], [-10.59, 7.28, 7.44], [-12.95, 4.85, 10.08], [-10.61, 7.27, 10.66], [-12.96, 7.28, 13.17], [-10.6, 9.7, 13.76], [1.18, 2.43, 16.38], [-10.6, 4.85, 16.97], [1.18, 4.85, 19.49], [-10.6, 7.28, 20.07], [-12.96, 4.85, 22.69], [-10.6, 7.28, 23.28], [-12.75, 7.25, 25.8], [-10.61, 9.7, 26.44], [-12.88, 7.12, 28.95], [-10.15, 4.24, 29.84], [1.19, 9.7, 6.87], [-10.59, 12.13, 7.44], [1.18, 4.85, 10.08], [3.53, 7.27, 10.66], [1.18, 7.28, 13.17], [3.53, 9.7, 13.76], [1.18, 7.28, 16.38], [-10.6, 9.7, 16.97], [1.18, 9.7, 19.49], [-10.6, 12.13, 20.07], [1.18, 4.85, 22.69], [3.53, 7.28, 23.28], [1.22, 7.25, 25.97], [3.48, 9.76, 26.25], [1.22, 7.23, 29.28], [-10.87, 9.69, 30.8], [-3.52, 4.85, 6.87], [-1.17, 2.43, 7.44], [1.18, 9.7, 10.08], [-1.18, 2.42, 10.66], [-3.53, 2.43, 13.17], [-1.18, 4.85, 13.76], [-3.53, 2.43, 16.38], [3.53, 9.7, 16.97], [-3.53, 4.85, 19.49], [-1.18, 2.43, 20.07], [1.18, 9.7, 22.69], [-1.18, 2.43, 23.28], [-3.7, 2.36, 25.75], [-1.14, 4.81, 26.17], [-3.62, 2.58, 28.91], [3.41, 10.09, 29.31], [-0.43, 9.51, 50.56], [-11.45, 9.48, 50.59], [-1.18, 2.25, 50.59], [-9.14, 14.28, 50.73], [1.21, 7.16, 50.73], [-2.79, 4.65, 50.63], [-12.53, 7.11, 49.98], [-0.1, 4.62, 49.98], [-3.88, 2.2, 49.98], [-1.68, 7.1, 49.98], [2.41, 9.41, 49.77], [-10.34, 12.02, 49.77], [4.34, 9.04, 49.12], [-4.04, 3.85, 49.25], [1.87, 7.54, 49.12], [-1.53, 5.45, 49.25], [-2.09, 3.56, 48.48], [-3.47, 5.74, 48.47], [-0.43, 0.98, 48.3], [1.93, 5.9, 48.3], [-1.3, 10.69, 48.29], [0.45, 8.31, 48.29], [3.11, 8.29, 47.6], [-4.64, 3.49, 47.57], [-0.93, 5.81, 47.57], [-2.45, 8.3, 47.42], [1.6, 10.71, 47.42], [0.75, 3.44, 47.4], [-2.78, 4.65, 45.78], [-9.03, 14.33, 45.74], [1.11, 7.1, 45.75], [-11.48, 9.47, 45.7], [-1.15, 2.26, 45.7], [-0.43, 9.51, 45.54], [-10.16, 11.93, 44.89], [2.23, 9.5, 44.89], [-1.57, 7.12, 44.88], [-4.0, 2.19, 44.88], [0.07, 4.52, 44.8], [-12.7, 7.21, 44.79], [2.0, 4.21, 44.06], [-1.67, 8.73, 44.06], [-0.5, 2.67, 44.06], [0.82, 10.28, 44.06], [0.25, 8.43, 43.33], [-1.11, 10.58, 43.33], [1.88, 5.83, 43.25], [-0.39, 1.05, 43.25], [-3.66, 5.87, 43.23], [-1.91, 3.44, 43.23], [0.75, 3.44, 42.59], [-2.33, 8.32, 42.42], [1.47, 10.69, 42.42], [-4.78, 3.46, 42.38], [-0.79, 5.84, 42.38], [3.1, 8.29, 42.34], [-0.43, 9.5, 40.71], [-11.39, 9.48, 40.67], [-1.25, 2.24, 40.67], [-9.13, 14.32, 40.63], [1.2, 7.11, 40.63], [-2.79, 4.65, 40.46], [-12.51, 7.08, 39.81], [-0.13, 4.65, 39.81], [-3.92, 2.26, 39.8], [-1.65, 7.04, 39.8], [2.42, 9.37, 39.72], [-10.35, 12.07, 39.72], [4.35, 9.06, 38.98], [-4.03, 3.88, 38.99], [1.86, 7.52, 38.98], [-1.54, 5.42, 38.99], [-2.1, 3.58, 38.25], [-3.47, 5.73, 38.25], [-0.47, 0.97, 38.17], [1.97, 5.91, 38.17], [-1.3, 10.72, 38.16], [0.45, 8.29, 38.15], [3.11, 8.29, 37.51], [-4.68, 3.47, 37.34], [-0.88, 5.83, 37.34], [-2.42, 8.31, 37.3], [1.56, 10.7, 37.3], [0.75, 3.44, 37.26], [-2.76, 4.65, 35.67], [-8.99, 14.36, 35.63], [1.1, 7.07, 35.65], [-11.5, 9.49, 35.49], [-1.1, 2.31, 35.47], [-0.41, 9.48, 35.41], [-10.14, 11.94, 34.74], [2.25, 9.46, 34.74], [-1.6, 7.12, 34.77], [-3.96, 2.16, 34.74], [0.07, 4.56, 34.58], [-12.69, 7.22, 34.58], [1.97, 4.23, 33.86], [-1.68, 8.75, 33.98], [-0.52, 2.66, 33.78], [0.83, 10.24, 33.94], [0.24, 8.4, 33.19], [-1.11, 10.61, 33.24], [1.9, 5.83, 32.99], [-0.39, 0.99, 33.08], [-3.61, 5.84, 33.06], [-1.96, 3.49, 33.07], [0.71, 3.44, 32.42], [-2.29, 8.39, 32.32], [1.42, 10.61, 32.28], [-4.62, 3.44, 32.39], [-0.84, 5.88, 32.36], [3.18, 8.31, 32.38], [-7.5, 11.93, 50.56], [-4.38, 7.06, 50.59], [-8.24, 4.67, 50.59], [-2.07, 11.85, 50.73], [-5.86, 9.59, 50.73], [-9.85, 7.08, 50.63], [-5.47, 4.68, 49.98], [-7.17, 7.04, 49.98], [-10.95, 4.62, 49.98], [-8.75, 9.53, 49.98], [-4.65, 11.84, 49.77], [-3.27, 9.59, 49.77], [-2.73, 11.47, 49.12], [-11.1, 6.28, 49.25], [-5.19, 9.96, 49.12], [-8.6, 7.87, 49.25], [-9.16, 5.99, 48.48], [-10.54, 8.16, 48.47], [-7.5, 3.4, 48.3], [-5.13, 8.33, 48.3], [-8.36, 13.12, 48.29], [-6.62, 10.74, 48.29], [-3.96, 10.72, 47.6], [-11.71, 5.91, 47.57], [-7.99, 8.24, 47.57], [-9.52, 10.72, 47.42], [-5.47, 13.14, 47.42], [-6.32, 5.86, 47.4], [-9.85, 7.08, 45.78], [-1.97, 11.91, 45.74], [-5.96, 9.52, 45.75], [-4.42, 7.05, 45.7], [-8.22, 4.69, 45.7], [-7.5, 11.93, 45.54], [-3.09, 9.5, 44.89], [-4.84, 11.93, 44.89], [-8.63, 9.54, 44.88], [-11.07, 4.61, 44.88], [-7.0, 6.94, 44.8], [-5.64, 4.79, 44.79], [-5.07, 6.64, 44.06], [-8.74, 11.16, 44.06], [-7.56, 5.1, 44.06], [-6.25, 12.7, 44.06], [-6.81, 10.85, 43.33], [-8.18, 13.01, 43.33], [-5.18, 8.25, 43.25], [-7.45, 3.48, 43.25], [-10.72, 8.29, 43.23], [-8.98, 5.86, 43.23], [-6.32, 5.87, 42.59], [-9.39, 10.75, 42.42], [-5.6, 13.11, 42.42], [-11.84, 5.88, 42.38], [-7.86, 8.27, 42.38], [-3.96, 10.72, 42.34], [-7.5, 11.93, 40.71], [-4.32, 7.06, 40.67], [-8.31, 4.67, 40.67], [-2.06, 11.9, 40.63], [-5.86, 9.54, 40.63], [-9.85, 7.08, 40.46], [-5.44, 4.65, 39.81], [-7.19, 7.08, 39.81], [-10.99, 4.69, 39.8], [-8.72, 9.47, 39.8], [-4.64, 11.8, 39.72], [-3.28, 9.64, 39.72], [-2.72, 11.49, 38.98], [-11.1, 6.31, 38.99], [-5.21, 9.95, 38.98], [-8.61, 7.85, 38.99], [-9.17, 6.0, 38.25], [-10.53, 8.16, 38.25], [-7.54, 3.4, 38.17], [-5.1, 8.33, 38.17], [-8.37, 13.14, 38.16], [-6.62, 10.72, 38.15], [-3.96, 10.72, 37.51], [-11.75, 5.9, 37.34], [-7.95, 8.26, 37.34], [-9.49, 10.74, 37.3], [-5.5, 13.12, 37.3], [-6.32, 5.86, 37.26], [-9.83, 7.05, 35.65], [-1.95, 11.97, 35.63], [-5.97, 9.52, 35.63], [-4.43, 7.02, 35.48], [-8.17, 4.69, 35.44], [-7.5, 11.94, 35.41], [-3.09, 9.55, 34.78], [-4.86, 11.93, 34.7], [-8.67, 9.54, 34.75], [-11.04, 4.63, 34.67], [-6.98, 6.93, 34.55], [-5.62, 4.78, 34.52], [-5.04, 6.65, 33.82], [-8.72, 11.16, 33.94], [-7.57, 5.06, 33.77], [-6.28, 12.7, 33.86], [-6.82, 10.81, 33.25], [-8.2, 13.04, 33.23], [-5.18, 8.31, 33.1], [-7.41, 3.42, 33.03], [-10.75, 8.3, 33.01], [-8.98, 5.9, 33.03], [-6.31, 5.89, 32.33], [-9.42, 10.76, 32.31], [-5.6, 13.05, 32.22], [-11.87, 5.95, 32.35], [-7.82, 8.26, 32.41], [-3.99, 10.71, 32.38]], "relaxed_positions_A": [[-8.24, 9.7, 6.87], [-5.88, 7.28, 7.44], [-8.24, 4.85, 10.08], [-5.9, 7.27, 10.66], [-8.24, 7.28, 13.17], [-5.89, 9.7, 13.76], [-8.24, 7.28, 16.38], [-5.89, 4.85, 16.97], [-8.24, 9.7, 19.49], [-5.89, 7.28, 20.07], [-8.24, 4.85, 22.69], [-5.89, 7.28, 23.28], [-8.32, 7.22, 25.72], [-5.92, 9.71, 26.38], [-8.35, 7.38, 29.02], [-6.08, 5.32, 29.72], [-12.95, 4.85, 6.87], [-5.88, 12.13, 7.44], [-8.24, 9.7, 10.08], [-5.9, 12.12, 10.66], [-8.24, 12.13, 13.17], [-10.6, 4.85, 13.76], [-8.24, 12.13, 16.38], [-5.89, 9.7, 16.97], [-12.96, 4.85, 19.49], [-5.89, 12.13, 20.07], [-8.24, 9.7, 22.69], [-5.89, 12.13, 23.28], [-8.34, 12.07, 25.94], [-10.52, 4.77, 26.37], [-8.27, 12.16, 29.17], [-6.0, 9.74, 29.38], [-3.52, 9.7, 6.87], [-1.17, 7.28, 7.44], [-3.53, 4.85, 10.08], [-1.18, 7.27, 10.66], [-3.53, 7.28, 13.17], [-1.18, 9.7, 13.76], [-3.53, 7.28, 16.38], [-1.18, 4.85, 16.97], [-3.53, 9.7, 19.49], [-1.18, 7.28, 20.07], [-3.53, 4.85, 22.69], [-1.18, 7.28, 23.28], [-3.49, 7.32, 25.97], [-1.13, 9.66, 26.45], [-3.55, 7.28, 29.16], [-1.14, 4.55, 29.21], [-8.24, 4.85, 6.87], [-5.88, 2.43, 7.44], [-3.53, 9.7, 10.08], [-5.9, 2.42, 10.66], [-3.53, 12.13, 13.17], [-5.89, 4.85, 13.76], [-3.53, 12.13, 16.38], [-1.18, 9.7, 16.97], [-8.24, 4.85, 19.49], [-5.89, 2.43, 20.07], [-3.53, 9.7, 22.69], [-5.89, 2.43, 23.28], [-3.41, 12.09, 25.77], [-5.96, 4.88, 26.38], [-3.39, 11.92, 29.07], [-0.66, 9.65, 30.92], [1.19, 4.85, 6.87], [-10.59, 7.28, 7.44], [-12.95, 4.85, 10.08], [-10.61, 7.27, 10.66], [-12.96, 7.28, 13.17], [-10.6, 9.7, 13.76], [1.18, 2.43, 16.38], [-10.6, 4.85, 16.97], [1.18, 4.85, 19.49], [-10.6, 7.28, 20.07], [-12.96, 4.85, 22.69], [-10.6, 7.28, 23.28], [-12.76, 7.29, 25.77], [-10.63, 9.7, 26.45], [-12.9, 7.16, 28.97], [-10.29, 4.32, 29.64], [1.19, 9.7, 6.87], [-10.59, 12.13, 7.44], [1.18, 4.85, 10.08], [3.53, 7.27, 10.66], [1.18, 7.28, 13.17], [3.53, 9.7, 13.76], [1.18, 7.28, 16.38], [-10.6, 9.7, 16.97], [1.18, 9.7, 19.49], [-10.6, 12.13, 20.07], [1.18, 4.85, 22.69], [3.53, 7.28, 23.28], [1.2, 7.27, 25.88], [3.48, 9.74, 26.33], [1.21, 7.24, 29.43], [-10.85, 9.7, 30.77], [-3.52, 4.85, 6.87], [-1.17, 2.43, 7.44], [1.18, 9.7, 10.08], [-1.18, 2.42, 10.66], [-3.53, 2.43, 13.17], [-1.18, 4.85, 13.76], [-3.53, 2.43, 16.38], [3.53, 9.7, 16.97], [-3.53, 4.85, 19.49], [-1.18, 2.43, 20.07], [1.18, 9.7, 22.69], [-1.18, 2.43, 23.28], [-3.71, 2.33, 25.73], [-1.13, 4.81, 26.24], [-3.58, 2.54, 28.93], [3.46, 10.07, 29.36], [-0.43, 9.51, 50.58], [-11.45, 9.49, 50.61], [-1.17, 2.25, 50.61], [-9.14, 14.28, 50.75], [1.21, 7.17, 50.75], [-2.78, 4.65, 50.65], [-12.53, 7.11, 50.0], [-0.1, 4.62, 50.0], [-3.88, 2.2, 50.0], [-1.68, 7.1, 50.0], [2.42, 9.42, 49.79], [-10.34, 12.02, 49.79], [4.34, 9.05, 49.14], [-4.04, 3.85, 49.27], [1.87, 7.54, 49.14], [-1.53, 5.45, 49.27], [-2.09, 3.57, 48.49], [-3.47, 5.74, 48.49], [-0.43, 0.98, 48.32], [1.93, 5.9, 48.32], [-1.3, 10.69, 48.31], [0.45, 8.32, 48.31], [3.11, 8.29, 47.61], [-4.64, 3.49, 47.59], [-0.92, 5.82, 47.59], [-2.45, 8.3, 47.44], [1.6, 10.71, 47.44], [0.75, 3.44, 47.42], [-2.78, 4.65, 45.8], [-9.03, 14.34, 45.76], [1.11, 7.1, 45.76], [-11.48, 9.47, 45.72], [-1.15, 2.26, 45.72], [-0.43, 9.51, 45.56], [-10.15, 11.93, 44.91], [2.23, 9.51, 44.91], [-1.56, 7.12, 44.89], [-4.0, 2.19, 44.9], [0.07, 4.52, 44.82], [-12.7, 7.22, 44.81], [2.0, 4.21, 44.08], [-1.67, 8.74, 44.08], [-0.5, 2.67, 44.08], [0.82, 10.28, 44.08], [0.25, 8.43, 43.35], [-1.11, 10.59, 43.35], [1.88, 5.83, 43.26], [-0.39, 1.06, 43.27], [-3.66, 5.87, 43.25], [-1.91, 3.44, 43.25], [0.75, 3.44, 42.6], [-2.33, 8.33, 42.44], [1.47, 10.69, 42.44], [-4.78, 3.46, 42.4], [-0.79, 5.85, 42.4], [3.1, 8.29, 42.36], [-0.43, 9.5, 40.73], [-11.39, 9.48, 40.69], [-1.24, 2.25, 40.69], [-9.13, 14.33, 40.65], [1.21, 7.11, 40.65], [-2.78, 4.66, 40.48], [-12.51, 7.08, 39.83], [-0.13, 4.65, 39.83], [-3.92, 2.27, 39.82], [-1.65, 7.04, 39.82], [2.42, 9.37, 39.74], [-10.35, 12.07, 39.74], [4.35, 9.06, 39.0], [-4.03, 3.88, 39.01], [1.86, 7.52, 39.0], [-1.54, 5.43, 39.0], [-2.1, 3.58, 38.27], [-3.46, 5.73, 38.27], [-0.47, 0.98, 38.19], [1.97, 5.91, 38.19], [-1.3, 10.72, 38.17], [0.45, 8.29, 38.17], [3.11, 8.29, 37.53], [-4.68, 3.47, 37.36], [-0.88, 5.84, 37.36], [-2.42, 8.31, 37.32], [1.56, 10.7, 37.32], [0.75, 3.44, 37.28], [-2.77, 4.65, 35.66], [-9.0, 14.37, 35.64], [1.11, 7.07, 35.65], [-11.49, 9.48, 35.53], [-1.1, 2.31, 35.5], [-0.41, 9.5, 35.44], [-10.15, 11.94, 34.79], [2.24, 9.47, 34.78], [-1.59, 7.14, 34.8], [-3.97, 2.17, 34.76], [0.08, 4.56, 34.62], [-12.69, 7.22, 34.62], [1.98, 4.23, 33.9], [-1.68, 8.76, 34.0], [-0.52, 2.66, 33.8], [0.83, 10.26, 33.96], [0.25, 8.41, 33.22], [-1.11, 10.61, 33.25], [1.9, 5.84, 33.05], [-0.39, 1.0, 33.11], [-3.6, 5.85, 33.11], [-1.96, 3.48, 33.1], [0.72, 3.44, 32.47], [-2.29, 8.39, 32.35], [1.44, 10.62, 32.31], [-4.64, 3.47, 32.39], [-0.84, 5.89, 32.4], [3.17, 8.3, 32.42], [-7.49, 11.93, 50.58], [-4.38, 7.06, 50.61], [-8.24, 4.67, 50.61], [-2.07, 11.85, 50.75], [-5.86, 9.59, 50.75], [-9.85, 7.08, 50.65], [-5.47, 4.69, 50.0], [-7.16, 7.05, 50.0], [-10.95, 4.62, 50.0], [-8.75, 9.53, 50.0], [-4.65, 11.84, 49.79], [-3.27, 9.59, 49.79], [-2.73, 11.47, 49.14], [-11.1, 6.28, 49.27], [-5.19, 9.96, 49.14], [-8.6, 7.88, 49.27], [-9.16, 5.99, 48.49], [-10.54, 8.16, 48.49], [-7.5, 3.4, 48.32], [-5.13, 8.33, 48.32], [-8.36, 13.12, 48.31], [-6.62, 10.74, 48.31], [-3.96, 10.72, 47.61], [-11.71, 5.92, 47.59], [-7.99, 8.24, 47.59], [-9.52, 10.72, 47.44], [-5.47, 13.14, 47.44], [-6.31, 5.87, 47.42], [-9.85, 7.08, 45.8], [-1.97, 11.91, 45.76], [-5.96, 9.52, 45.76], [-4.42, 7.05, 45.72], [-8.22, 4.69, 45.72], [-7.5, 11.93, 45.56], [-3.09, 9.5, 44.91], [-4.84, 11.93, 44.91], [-8.63, 9.55, 44.89], [-11.07, 4.62, 44.9], [-7.0, 6.95, 44.82], [-5.64, 4.79, 44.81], [-5.07, 6.64, 44.08], [-8.74, 11.16, 44.08], [-7.56, 5.1, 44.08], [-6.25, 12.7, 44.08], [-6.81, 10.86, 43.35], [-8.18, 13.01, 43.35], [-5.18, 8.25, 43.26], [-7.45, 3.48, 43.27], [-10.72, 8.3, 43.25], [-8.98, 5.87, 43.25], [-6.32, 5.87, 42.6], [-9.39, 10.75, 42.44], [-5.59, 13.11, 42.44], [-11.84, 5.89, 42.4], [-7.86, 8.27, 42.4], [-3.96, 10.72, 42.36], [-7.5, 11.93, 40.73], [-4.32, 7.06, 40.69], [-8.31, 4.67, 40.69], [-2.06, 11.9, 40.65], [-5.86, 9.54, 40.65], [-9.85, 7.08, 40.48], [-5.44, 4.65, 39.83], [-7.19, 7.08, 39.83], [-10.99, 4.69, 39.82], [-8.72, 9.47, 39.82], [-4.64, 11.8, 39.74], [-3.28, 9.64, 39.74], [-2.72, 11.49, 39.0], [-11.1, 6.31, 39.01], [-5.21, 9.95, 39.0], [-8.6, 7.85, 39.0], [-9.17, 6.0, 38.27], [-10.53, 8.16, 38.27], [-7.54, 3.4, 38.19], [-5.1, 8.33, 38.19], [-8.37, 13.15, 38.17], [-6.62, 10.72, 38.17], [-3.96, 10.72, 37.53], [-11.75, 5.9, 37.36], [-7.95, 8.26, 37.36], [-9.49, 10.74, 37.32], [-5.5, 13.12, 37.32], [-6.32, 5.87, 37.28], [-9.83, 7.05, 35.64], [-1.96, 11.98, 35.63], [-5.97, 9.51, 35.64], [-4.43, 7.02, 35.53], [-8.17, 4.7, 35.48], [-7.51, 11.93, 35.46], [-3.09, 9.55, 34.81], [-4.87, 11.93, 34.75], [-8.68, 9.53, 34.77], [-11.05, 4.63, 34.73], [-6.98, 6.94, 34.61], [-5.61, 4.78, 34.58], [-5.03, 6.66, 33.85], [-8.72, 11.16, 33.97], [-7.56, 5.07, 33.8], [-6.28, 12.71, 33.9], [-6.83, 10.81, 33.28], [-8.2, 13.04, 33.28], [-5.17, 8.32, 33.14], [-7.41, 3.43, 33.08], [-10.74, 8.29, 33.05], [-8.99, 5.9, 33.08], [-6.3, 5.9, 32.41], [-9.42, 10.77, 32.34], [-5.61, 13.05, 32.29], [-11.85, 5.94, 32.36], [-7.81, 8.26, 32.42], [-4.02, 10.73, 32.41]], "largest_force_eV_per_A": 0.077}, "notes_on_the_results": {"warnings": ["The joined cell has rearranged, moving an atom of In in InI by 1.4 Å, and another search could end elsewhere."]}, "run_times": ["structure search with the learned potential PET-MAD and D3 (336 atoms): 908 s on 16 vCPUs (AMD EPYC).", "r²SCAN+rVV10 potentials and edges of a bulk crystal in our DFT code, 2 runs (4 to 28 atoms): 4 to 11 s each on 16 vCPUs (AMD EPYC, Intel Xeon).", "HSE06 band edges of a bulk crystal in our DFT code (4 atoms): 8 s on 16 vCPUs (AMD EPYC).", "HSE06 band edges of a bulk crystal in our DFT code (28 atoms): 9 s on 60 vCPUs (AMD EPYC).", "r²SCAN+rVV10 relaxation of a slab in our DFT code (336 atoms): 1,834 s on 60 vCPUs (AMD EPYC).", "r²SCAN+rVV10 single point of a slab in our DFT code (336 atoms): 566 s on 60 vCPUs (AMD EPYC).", "r²SCAN+rVV10 relaxation of a slab in our DFT code, 2 runs (112 to 224 atoms): 87 to 331 s each on 16 vCPUs (AMD EPYC).", "r²SCAN+rVV10 single point of a slab in our DFT code, 2 runs (112 to 224 atoms): 141 to 170 s each on 16 vCPUs (AMD EPYC)."]}